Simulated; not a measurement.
{"property": "nucleation of a metal on a surface: a small cluster, flat against heaped", "metal": "Mo", "atoms": 5, "substrate": "bare TaC(100)", "series": ["Mo clusters on bare TaC(100), by the number of atoms", "Clusters of 5 atoms on bare TaC(100), by the metal", "Clusters of 5 Mo atoms, by the substrate"], "slab": "The slab was cut from the bulk crystal, with 4 atomic layers. The lowest 2 are held at the bulk's places. Its cell has 104 atoms. ", "method": "Plane-wave PAW DFT, with a dipole correction, a 3×3 k-mesh and 0.15 eV of Gaussian smearing, from which the energies are extrapolated to none. r²SCAN+rVV10 (cutoff 450 eV) chose the structures. RPBE (420 eV) and PBEsol (420 eV) relaxed those again wherever they give a value, with no wider search. All are on r²SCAN+rVV10's lattice. In the DFT code each final energy had a search for lower electronic states with collinear spins, which doesn't try every magnetic order. There is no spin–orbit, zero-point or thermal term, and no vibrations were calculated. The free atom is in each method's lowest state, which needn't be the real atom's.", "search": "The learned potentials PET-MAD-S v1.6.0 and PET-OMat-S v1.0.0 (with D3) and a third one relaxed 470 random, grown and altered starts, and any that split or came within 4.3 Å of its periodic image was dropped. r²SCAN+rVV10 at 450 eV on a 2×2 k-mesh shifted off Γ began to relax 21 of their low structures, and went on with 5, of which 2 had the full settings. A potential also chose some of the relaxations' steps, but every structure here ends on DFT's own forces (at most 0.06 eV/Å, or 0.08 in the other relaxed methods).", "definitions": "A cluster is heaped if an atom sits on top of others, or stands over 1.2 Å above one and clearly further from the slab, so an upright one counts. Any other is called flat, and can be tilted, puckered or even three-dimensional. Either may be a saddle. One under which a bond of the slab has parted counts apart, as reacted. Reactions, alloying and defects weren't searched for. But for their difference, the energies are of the lower of flat and heaped, and a positive binding is a gain.", "known_errors": "This method missed our own marks against measurements. In r²SCAN+rVV10, dimers' binding on metals had a median error of 47% (0.09 eV; always guessing the measured median gives 34%), too strong in 6 of 14, with the right sign in 10 of 11 changes over 0.1 eV. Lone atoms' binding, nearly all on metals, had a median error of 26% (0.53 eV; always guessing the measured median gives 15%), too strong in 21 of 26, with the right sign in 48 of 62 changes over 0.1 eV. Whether the flat cluster of six is the lower gave the observed wetting in 50 of 59 pairs, and wrongly said 'wets' in 9 and 'does not wet' in 0, while guessing that metals alone are wetted gets 50. No nitride, silica or passivated face was among these. A search of twice the effort from another seed, on 25 random pairs of this sort, ended over 0.1 eV lower for 8 of 129 structures and as much higher for 1 (by at most 1.2 eV, or 11% of that one's binding against free atoms). It found 6 forms that the first hadn't, and missed 3. With a denser mesh (and a metal one layer thicker) or a wider sheet, the binding per atom of 12 clusters of four against free atoms moved by at most 0.09 eV (2%). Heaped less flat moved by at most 0.11 eV (10% of its mean size), but for one case whose new search missed the lowest heap, by 2.0 eV.", "energies_eV": {"heaped less flat, for the whole cluster (positive if flat is lower)": {"r²SCAN+rVV10": -0.16, "RPBE": -0.34, "PBEsol": -0.16}, "binding per atom, against lone adatoms": {"r²SCAN+rVV10": 1.55, "RPBE": 1.58, "PBEsol": 1.76}, "binding of the last atom, against a lone adatom": {"r²SCAN+rVV10": 1.29, "RPBE": 1.44, "PBEsol": 1.47}, "energy per atom over the bulk metal": {"r²SCAN+rVV10": 1.44, "RPBE": 1.27, "PBEsol": 1.37}, "binding per atom, against free atoms": {"r²SCAN+rVV10": 4.55, "RPBE": 4.38, "PBEsol": 5.75}, "binding against two clusters, of 3 and 2 atoms": {"r²SCAN+rVV10": 2.47, "RPBE": 2.35, "PBEsol": 2.4}}, "agreement_on_the_sign": {"heaped less flat, for the whole cluster (positive if flat is lower)": "all 3 methods agree", "binding per atom, against lone adatoms": "all 3 methods agree"}, "structures_in_r²SCAN+rVV10": {"surface_cell_ang": [[11.35, 0.0], [0.0, 11.35]], "flat": {"shape": "planar", "raised_atoms": 0, "distances_between_neighbours_ang": [2.37, 2.46, 2.47, 2.53, 2.71, 3.14], "each_atom's_nearest_in_the_slab_ang": ["C 2.07", "C 2.08", "C 2.03", "C 1.97", "C 2.03"], "heights_over_the_clean_slab's_highest_atom_but_H_ang": [1.96, 1.97, 1.91, 1.79, 1.91], "largest_move_of_a_slab_atom_but_H_ang": 0.18, "bader_charge_e": 0.64, "atoms'_Hirshfeld_moments_muB": [0.4, 0.6, 0.2, 0.3, 0.1], "moment_of_the_cell_muB": 1.9, "work_function_eV": 3.78, "binding_within_the_cluster_lifted_off_and_frozen_eV": 8.32, "binding_of_that_frozen_cluster_to_the_slab_eV": 14.26, "distance_to_its_periodic_image_ang": 6.7, "atoms_from_its_middle_ang": ["Mo -1.02 -1.01 0.05", "Mo 2.07 -0.48 0.06", "Mo 0.89 -2.55 0.00", "Mo 0.03 1.29 -0.12", "Mo -1.96 2.75 0.01"], "nearest_slab_atoms_ang": ["C 0.14 1.42 -2.08", "C -2.48 3.16 -1.91", "C 0.99 -2.95 -1.98", "C -1.64 -1.21 -1.92", "C 2.73 -0.33 -1.90", "Ta 0.55 -0.75 -2.09", "Ta -2.19 0.95 -1.98", "Ta -0.29 3.68 -1.95", "Ta -1.24 -3.44 -2.02", "Ta 3.25 -2.54 -2.01", "Ta 2.39 1.94 -2.03", "Ta 1.46 -5.16 -2.08"]}, "heaped": {"shape": "three-dimensional", "raised_atoms": 1, "distances_between_neighbours_ang": [2.46, 2.47, 2.47, 2.47, 2.61, 2.61, 2.61, 2.61], "each_atom's_nearest_in_the_slab_ang": ["C 2.04", "C 2.05", "C 2.04", "C 2.04", "Ta 3.68"], "heights_over_the_clean_slab's_highest_atom_but_H_ang": [1.94, 1.94, 1.94, 1.94, 3.58], "largest_move_of_a_slab_atom_but_H_ang": 0.12, "bader_charge_e": 0.76, "atoms'_Hirshfeld_moments_muB": [0.0, 0.0, 0.0, 0.0, 0.0], "moment_of_the_cell_muB": 0.0, "work_function_eV": 3.73, "binding_within_the_cluster_lifted_off_and_frozen_eV": 9.47, "binding_of_that_frozen_cluster_to_the_slab_eV": 13.27, "distance_to_its_periodic_image_ang": 7.8, "atoms_from_its_middle_ang": ["Mo -1.81 -0.36 -0.33", "Mo 1.81 0.36 -0.32", "Mo 0.36 -1.81 -0.33", "Mo -0.36 1.81 -0.33", "Mo 0.00 0.00 1.31"], "nearest_slab_atoms_ang": ["C 0.43 -2.19 -2.34", "C -0.43 2.19 -2.34", "C -2.19 -0.43 -2.33", "C 2.19 0.43 -2.33", "Ta 0.00 0.00 -2.37", "Ta -1.80 -2.70 -2.37", "Ta -2.70 1.80 -2.37", "Ta 2.70 -1.80 -2.37", "Ta 1.80 2.70 -2.37", "Ta 0.89 -4.41 -2.41", "Ta -0.89 4.41 -2.41", "Ta -4.41 -0.89 -2.41", "Ta 4.41 0.89 -2.41"]}}, "lone_adatom": {"binding_against_the_free_atom_eV": {"r²SCAN+rVV10": 3.0, "RPBE": 2.8, "PBEsol": 3.99}, "in_r²SCAN+rVV10": {"each_atom's_nearest_in_the_slab_ang": ["C 1.89"], "heights_over_the_clean_slab's_highest_atom_but_H_ang": [1.77], "largest_move_of_a_slab_atom_but_H_ang": 0.13, "bader_charge_e": 0.08, "atoms'_Hirshfeld_moments_muB": [1.2], "moment_of_the_cell_muB": 0.7, "work_function_eV": 3.29}}, "free_atom's_unpaired_electrons": {"r²SCAN+rVV10": 6.0, "RPBE": 6.0, "PBEsol": 6.0}, "bulk_metal_cohesive_energy_eV": {"r²SCAN+rVV10": 5.99, "RPBE": 5.65, "PBEsol": 7.12}, "clean_slab_in_r²SCAN+rVV10": {"work_function_eV": 3.57}, "other_runs": "Those of the lone adatom, the clean slab and the other references are in this pair's record of two atoms, and each smaller cluster's in its own.", "run_times": ["relaxations with a learned potential, and not DFT, 5 runs (109 atoms): 1 to 25 s each on one shared H100.", "search for a cluster's structures on the learned potential PET-MAD-S v1.6.0 (109 atoms): 890 s on 8 vCPUs (AMD EPYC).", "search for a cluster's structures on the learned potential PET-OMat-S v1.0.0 (109 atoms): 675 s on 8 vCPUs (AMD EPYC).", "r²SCAN+rVV10 points of a first look at a cluster, in the DFT code, 6 runs (109 atoms): 312 to 601 s each on 16 vCPUs (AMD EPYC, Intel Xeon).", "r²SCAN+rVV10 points of a first look at a cluster (first steps chosen on PET-MAD-S v1.6.0, corrected to them), in the DFT code, 10 runs (109 atoms): 259 to 1,139 s each on 16 vCPUs (AMD EPYC, Intel Xeon).", "r²SCAN+rVV10 points of a first look at a cluster (first steps chosen on PET-OMat-S v1.0.0, corrected to them), in the DFT code, 5 runs (109 atoms): 299 to 571 s each on 16 vCPUs (AMD EPYC).", "r²SCAN+rVV10 points that relax a cluster (first steps chosen on PET-OMat-S v1.0.0, corrected to them), in the DFT code, 3 runs (109 atoms): 1,187 to 6,628 s each on 16 vCPUs (Intel Xeon).", "r²SCAN+rVV10 points that relax a cluster (first steps chosen on PET-OMat-S v1.0.0, corrected to them), in the DFT code (109 atoms): 1,836 s on 8 vCPUs (Intel Xeon).", "r²SCAN+rVV10 points that relax a cluster (first steps chosen on PET-MAD-S v1.6.0, corrected to them), in the DFT code (109 atoms): 576 s on 8 vCPUs (Intel Xeon).", "r²SCAN+rVV10 points that relax a cluster, with the search for lower states (first steps chosen on PET-OMat-S v1.0.0, corrected to them), in the DFT code, 2 runs (109 atoms): 1,525 to 2,246 s each on 32 vCPUs (AMD EPYC).", "RPBE points that relax a cluster, with the search for lower states (first steps chosen on PET-OMat-S v1.0.0, corrected to them), in the DFT code, 2 runs (109 atoms): 504 to 844 s each on 32 vCPUs (AMD EPYC).", "PBEsol points that relax a cluster, with the search for lower states (first steps chosen on PET-OMat-S v1.0.0, corrected to them), in the DFT code, 2 runs (109 atoms): 464 to 648 s each on 32 vCPUs (Intel Xeon).", "r²SCAN+rVV10 single points of a cluster lifted off its slab, with the search for lower states, in the DFT code, 2 runs (5 atoms): 151 to 344 s each on 8 vCPUs (AMD EPYC, Intel Xeon)."]}